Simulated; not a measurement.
{"title": "N dissolved in V₂AlC, between its sites and at its vacancies", "series": ["Light impurities in V₂AlC, at Al vacancies", "Light impurities in V₂AlC, at C vacancies", "Light impurities in V₂AlC, at V vacancies", "Light impurities in V₂AlC, between the sites", "N in conducting carbides, at vacancies", "N in conducting carbides, between the sites"], "method": "Plane-wave PAW DFT in VASP 6.6.1, in a neutral periodic cell of the ideal crystal, of fixed size, with no spin–orbit coupling. The supercells have no spin, though PBEsol tested the guest's main structures for a moment. The learned potentials PET-OMat-S 1.0 and PET-MAD-S 1.6 proposed structures and shaped the optimiser's steps, and give none of the values. r²SCAN relaxed them with quicker settings: a coarse 2×2×2 k-mesh, a smearing of 0.2 eV, a cutoff of 400 eV, and softer PAW datasets, some with fewer semicore shells. Those also gave the guest's force constants, by central differences with the host held still. Its final energies are single points at 500 eV, with the recommended or harder datasets, on a 5×5×5 mesh in the coarse mesh's density (Harris's energy), extrapolated from a smearing of 0.1 eV to none. For those each structure was given any symmetry that it had within 0.1 Å, and stretched to those datasets' lattice, which was relaxed at 800 eV. r²SCAN+rVV10, PBEsol and RPBE gave single points at those structures on the coarse mesh, stretched to each one's own lattice (for r²SCAN+rVV10 only to first order, by the pressure), and take r²SCAN's correction for the mesh and its force constants. Each relaxed its own gases and elements.", "search": "Each potential relaxed the guest from starts all over the crystal and within 2.8 Å of each vacancy, and shook the lowest forms. Forms with a neighbour of another element in the vacancy, and the guest at that neighbour's site, were also sought. r²SCAN screened the unlike low ones by single points, and relaxed the likeliest. A lower form can be missed, and the guest meets no other defect or guest. Twenty random cases were searched again, harder and from another seed but with the same potentials. They gave no lower interstitial, and one trap that was 0.04 eV lower. ", "definitions": "A solution energy is that of putting one guest atom in the crystal, in the lowest form found, and is positive where that costs energy. It's static unless it has the zero-point energies, of the guest and the gas alone. At a vacancy the guest may take the empty site or lie beside it, and the removed atom joins its own pure element (face-centred cubic Al; diamond; body-centred cubic V), so those energies are lower in a crystal that is poor in that element, and the sites are not for one equilibrium. A binding energy is that gained when an interstitial guest meets a vacancy that is already there. A solubility is the guests per host atom in equilibrium with 1 bar of each named gas, for an ideal gas and guests that don't meet. Above about −2 it only says how far the guest's activity must fall for the solution to be dilute, and any compound that the guest forms with the host would cap it. Values at a temperature count the guest's own harmonic vibrations and its equivalent places, but not the host's vibrations, expansion, melting or changes of phase, which can be worth a decade or two. A relaxation volume is the defect's swelling of the crystal at a fixed shape: the rise in the cell's pressure times its volume, over the bulk modulus for an even scaling of the perfect crystal. A free crystal's can differ much where the crystal is anisotropic or its atoms shift under pressure, and a small one even in sign. The strain energy is roughly what the even swelling would release, and hasn't been taken off.", "known_errors": "We found no sound measurement for this sort of guest and host, so these values are unchecked. In tests, a still finer mesh moved solution and binding energies by up to 0.07 eV (6%) in eight cases, harder datasets at 600 eV by up to 0.04 eV (1%) in six, and a self-consistent density moved five solution energies by up to 0.03 eV (1%). Seventeen metals' vacancies were within 3% of a second program's. The fine mesh's own correction can be 0.6 eV (20 to 60%), so the other methods, which borrow it, aren't wholly independent. The cell's size wasn't tested. Relaxation volumes come from the coarse mesh, and were up to 12% off for five interstitials, and probably about 20% for copper's vacancy, though one doubtful test gave 50%.", "host": {"name": "V₂AlC", "structure": "layered MAX phase", "space_group": "P6_3/mmc (194)", "r²SCAN lattice constants, Å": [2.886, 2.886, 13.117], "r²SCAN bulk modulus, under a uniform stretch with no relaxation, GPa": 218, "supercell": "128 sites, about 12 Å or more from their images", "formation energy, eV per atom": {"r²SCAN": -0.61, "r²SCAN+rVV10": -0.61, "PBEsol": -0.58, "RPBE": -0.55}, "r²SCAN mean Bader charges, e": {"V": 1.0, "Al": -0.28, "C": -1.73}}, "forms": {"as an interstitial": {"solution energy, eV": {"from N₂ gas": {"static": {"r²SCAN": -0.79, "r²SCAN+rVV10": -0.91, "PBEsol": -0.82, "RPBE": -0.24}, "with zero-point energies": {"r²SCAN": -0.75, "r²SCAN+rVV10": -0.88, "PBEsol": -0.78, "RPBE": -0.2}}, "from NH₃, leaving H₂": {"static": {"r²SCAN": 0.2, "r²SCAN+rVV10": 0.09, "PBEsol": 0.41, "RPBE": 0.58}, "with zero-point energies": {"r²SCAN": -0.21, "r²SCAN+rVV10": -0.32, "PBEsol": 0.01, "RPBE": 0.19}}}, "agreement": "r²SCAN, r²SCAN+rVV10, PBEsol and RPBE put the static solution energy from N₂ gas from -0.91 to -0.24 eV, a spread of 85% of r²SCAN's value.", "log₁₀ of the solubility in this form": {"under N₂": {"100 °C": {"r²SCAN": 5.3, "r²SCAN+rVV10": 7.0, "PBEsol": 5.7, "RPBE": -2.2}, "400 °C": {"r²SCAN": 0.6, "r²SCAN+rVV10": 1.5, "PBEsol": 0.8, "RPBE": -3.5}, "800 °C": {"r²SCAN": -1.5, "r²SCAN+rVV10": -0.9, "PBEsol": -1.4, "RPBE": -4.1}}, "under NH₃ and H₂": {"100 °C": {"r²SCAN": 2.1, "r²SCAN+rVV10": 3.6, "PBEsol": -0.8, "RPBE": -3.2}, "400 °C": {"r²SCAN": 1.4, "r²SCAN+rVV10": 2.2, "PBEsol": -0.2, "RPBE": -1.6}, "800 °C": {"r²SCAN": 1.3, "r²SCAN+rVV10": 1.8, "PBEsol": 0.2, "RPBE": -0.6}}}, "r²SCAN's lowest form": {"form": "The guest lies 1.67 Å from the nearest site, which is one of Al.", "guest's nearest atoms' distances, Å": {"Al": [1.87, 1.87, 1.87], "V": [2.01, 2.01]}, "guest's Bader charge, e": -2.29, "guest's Bader volume, Å³": 13.1, "quanta of the guest's vibrations, meV": [62, 79, 79], "relaxation volume, Å³": 4.0, "strain energy of the fixed cell, eV": 0.01, "atoms around the guest (x y z from it, Å)": "Al 1.62 -0.94 0.00; Al -1.62 -0.94 0.00; Al 0.00 1.87 0.00; V 0.00 0.00 -2.01; V 0.00 0.00 2.01; Al 2.91 1.68 0.00; Al -2.91 1.68 0.00; Al 0.00 -3.35 0.00"}}, "at the Al vacancy": {"lone vacancy's formation energy, eV": {"r²SCAN": 3.03, "r²SCAN+rVV10": 3.13, "PBEsol": 2.99, "RPBE": 2.72}, "solution energy, with the making of the vacancy, eV": {"from N₂ gas": {"static": {"r²SCAN": 2.03, "r²SCAN+rVV10": 1.98, "PBEsol": 1.88, "RPBE": 2.22}, "with zero-point energies": {"r²SCAN": 2.04, "r²SCAN+rVV10": 2.0, "PBEsol": 1.9, "RPBE": 2.23}}, "from NH₃, leaving H₂": {"static": {"r²SCAN": 3.02, "r²SCAN+rVV10": 2.98, "PBEsol": 3.11, "RPBE": 3.04}, "with zero-point energies": {"r²SCAN": 2.59, "r²SCAN+rVV10": 2.55, "PBEsol": 2.69, "RPBE": 2.62}}}, "binding energy, eV": {"static": {"r²SCAN": 0.21, "r²SCAN+rVV10": 0.23, "PBEsol": 0.29, "RPBE": 0.26}, "with zero-point energies": {"r²SCAN": 0.23, "r²SCAN+rVV10": 0.25, "PBEsol": 0.31, "RPBE": 0.28}}, "agreement": "r²SCAN, r²SCAN+rVV10, PBEsol and RPBE put the static binding energy from 0.21 to 0.29 eV, a spread of 38% of r²SCAN's value.", "log₁₀ of the vacancies per host atom that would trap half of the guests": {"100 °C": {"r²SCAN": -4.3, "r²SCAN+rVV10": -4.6, "PBEsol": -5.3, "RPBE": -5.0}, "400 °C": {"r²SCAN": -3.0, "r²SCAN+rVV10": -3.1, "PBEsol": -3.5, "RPBE": -3.4}, "800 °C": {"r²SCAN": -2.4, "r²SCAN+rVV10": -2.5, "PBEsol": -2.7, "RPBE": -2.6}}, "in r²SCAN": {"form": "The guest lies 1.53 Å from the nearest site, which is one of Al. Site with no atom of its own within 0.7 Å: Al (1.5 Å from the guest).", "guest's nearest atoms' distances, Å": {"Al": [1.91, 1.91], "V": [1.95, 1.95]}, "guest's Bader charge, e": -1.94, "guest's Bader volume, Å³": 14.4, "quanta of the guest's vibrations, meV": [52, 54, 74], "relaxation volume, Å³": 0.2, "strain energy of the fixed cell, eV": 0.0, "atoms around the guest (x y z from it, Å)": "Al 1.70 -0.88 0.00; Al 0.09 1.91 0.00; V 0.12 0.07 -1.94; V 0.12 0.07 1.94; Al -2.78 1.71 0.00; Al 0.09 -3.26 0.00; Al 3.01 1.74 0.00; V -2.80 0.08 -2.15"}}, "at the C vacancy": {"lone vacancy's formation energy, eV": {"r²SCAN": 2.68, "r²SCAN+rVV10": 2.71, "PBEsol": 2.65, "RPBE": 2.4}, "solution energy, with the making of the vacancy, eV": {"from N₂ gas": {"static": {"r²SCAN": -1.22, "r²SCAN+rVV10": -1.37, "PBEsol": -1.45, "RPBE": -0.7}, "with zero-point energies": {"r²SCAN": -1.19, "r²SCAN+rVV10": -1.34, "PBEsol": -1.42, "RPBE": -0.66}}, "from NH₃, leaving H₂": {"static": {"r²SCAN": -0.23, "r²SCAN+rVV10": -0.37, "PBEsol": -0.22, "RPBE": 0.12}, "with zero-point energies": {"r²SCAN": -0.64, "r²SCAN+rVV10": -0.78, "PBEsol": -0.62, "RPBE": -0.28}}}, "binding energy, eV": {"static": {"r²SCAN": 3.12, "r²SCAN+rVV10": 3.17, "PBEsol": 3.28, "RPBE": 2.86}, "with zero-point energies": {"r²SCAN": 3.12, "r²SCAN+rVV10": 3.17, "PBEsol": 3.28, "RPBE": 2.86}}, "agreement": "r²SCAN, r²SCAN+rVV10, PBEsol and RPBE put the static binding energy from 2.86 to 3.28 eV, a spread of 13% of r²SCAN's value.", "log₁₀ of the vacancies per host atom that would trap half of the guests": {"100 °C": {"r²SCAN": -42.7, "r²SCAN+rVV10": -43.4, "PBEsol": -44.9, "RPBE": -39.3}, "400 °C": {"r²SCAN": -24.0, "r²SCAN+rVV10": -24.3, "PBEsol": -25.2, "RPBE": -22.0}, "800 °C": {"r²SCAN": -15.3, "r²SCAN+rVV10": -15.5, "PBEsol": -16.0, "RPBE": -14.0}}, "in r²SCAN": {"form": "The guest is on a site of C, 0.0 Å from its centre.", "guest's nearest atoms' distances, Å": {"V": [2.0, 2.0, 2.0, 2.0, 2.0, 2.0]}, "guest's Bader charge, e": -1.67, "guest's Bader volume, Å³": 9.4, "quanta of the guest's vibrations, meV": [68, 74, 74], "relaxation volume, Å³": -1.4, "strain energy of the fixed cell, eV": 0.0, "atoms around the guest (x y z from it, Å)": "V 0.00 1.65 1.13; V 1.43 -0.83 1.13; V -1.43 -0.83 1.13; V 1.43 0.83 -1.13; V -1.43 0.83 -1.13; V 0.00 -1.65 -1.13; C 2.88 0.00 0.00; C -2.88 0.00 0.00; C 1.44 2.50 0.00; C -1.44 2.50 0.00; C -1.44 -2.50 0.00; C 1.44 -2.50 0.00"}}, "at the V vacancy": {"lone vacancy's formation energy, eV": {"r²SCAN": 3.77, "r²SCAN+rVV10": 3.87, "PBEsol": 3.97, "RPBE": 3.54}, "solution energy, with the making of the vacancy, eV": {"from N₂ gas": {"static": {"r²SCAN": 2.86, "r²SCAN+rVV10": 2.84, "PBEsol": 3.01, "RPBE": 3.18}, "with zero-point energies": {"r²SCAN": 2.89, "r²SCAN+rVV10": 2.87, "PBEsol": 3.05, "RPBE": 3.22}}, "from NH₃, leaving H₂": {"static": {"r²SCAN": 3.86, "r²SCAN+rVV10": 3.84, "PBEsol": 4.24, "RPBE": 4.0}, "with zero-point energies": {"r²SCAN": 3.44, "r²SCAN+rVV10": 3.43, "PBEsol": 3.84, "RPBE": 3.6}}}, "binding energy, eV": {"static": {"r²SCAN": 0.12, "r²SCAN+rVV10": 0.12, "PBEsol": 0.14, "RPBE": 0.13}, "with zero-point energies": {"r²SCAN": 0.12, "r²SCAN+rVV10": 0.12, "PBEsol": 0.14, "RPBE": 0.13}}, "agreement": "r²SCAN, r²SCAN+rVV10, PBEsol and RPBE put the static binding energy from 0.12 to 0.14 eV, a spread of 17% of r²SCAN's value.", "log₁₀ of the vacancies per host atom that would trap half of the guests": {"100 °C": {"r²SCAN": -3.0, "r²SCAN+rVV10": -3.0, "PBEsol": -3.3, "RPBE": -3.1}, "400 °C": {"r²SCAN": -2.3, "r²SCAN+rVV10": -2.3, "PBEsol": -2.5, "RPBE": -2.4}, "800 °C": {"r²SCAN": -2.0, "r²SCAN+rVV10": -2.0, "PBEsol": -2.1, "RPBE": -2.0}}, "in r²SCAN": {"form": "The guest lies 1.62 Å from the nearest site, which is one of Al. Site with no atom of its own within 0.7 Å: V (3.5 Å from the guest).", "guest's nearest atoms' distances, Å": {"Al": [1.88, 1.88, 1.89], "V": [2.0, 2.05]}, "guest's Bader charge, e": -2.3, "guest's Bader volume, Å³": 13.5, "quanta of the guest's vibrations, meV": [60, 75, 79], "relaxation volume, Å³": 2.6, "strain energy of the fixed cell, eV": 0.0, "atoms around the guest (x y z from it, Å)": "Al -1.63 -0.93 0.03; Al 1.65 -0.90 0.04; Al 0.03 1.89 0.04; V 0.05 0.04 -2.00; V 0.02 0.04 2.05; Al 0.01 -3.31 0.03; Al -2.88 1.72 0.05; Al 2.93 1.72 0.04"}}}, "run_times": ["a perfect crystal, relaxed in r²SCAN in VASP, 5 runs (1 to 8 atoms): 50 to 618 s each on 32 vCPUs (AMD EPYC, Intel Xeon).", "a perfect crystal, relaxed in PBEsol in VASP, 4 runs (1 to 8 atoms): 27 to 374 s each on 32 vCPUs (AMD EPYC).", "a perfect crystal, relaxed in RPBE in VASP, 4 runs (1 to 8 atoms): 27 to 439 s each on 32 vCPUs (AMD EPYC, Intel Xeon).", "a perfect crystal, relaxed in r²SCAN+rVV10 in VASP, 4 runs (1 to 8 atoms): 52 to 919 s each on 32 vCPUs (AMD EPYC).", "a reference gas, relaxed in r²SCAN in VASP, with its vibrations, 3 runs (2 to 4 atoms): 197 to 542 s each on 16 vCPUs (AMD EPYC).", "a reference gas, relaxed in PBEsol in VASP, with its vibrations, 3 runs (2 to 4 atoms): 131 to 211 s each on 16 vCPUs (AMD EPYC).", "a reference gas, relaxed in RPBE in VASP, with its vibrations, 3 runs (2 to 4 atoms): 90 to 210 s each on 16 vCPUs (AMD EPYC).", "a reference gas, relaxed in r²SCAN+rVV10 in VASP, with its vibrations, 3 runs (2 to 4 atoms): 550 to 1,448 s each on 16 vCPUs (AMD EPYC).", "single points in r²SCAN and r²SCAN+rVV10 in VASP, with Bader charges by critic2, and r²SCAN's levels on the fine mesh, 10 runs (127 to 129 atoms): 2,729 to 13,633 s each on 32 vCPUs (AMD EPYC, Intel Xeon).", "a PBEsol single point in VASP, on the coarse mesh, 10 runs (127 to 129 atoms): 774 to 1,200 s each on 16 vCPUs (AMD EPYC, Intel Xeon).", "a RPBE single point in VASP, on the coarse mesh, 10 runs (127 to 129 atoms): 1,037 to 1,924 s each on 16 vCPUs (AMD EPYC, Intel Xeon).", "a search for forms and paths with the learned potential PET-OMat-S 1.0, which only proposes structures (129 atoms): 640 s on 8 vCPUs (Intel Xeon).", "a search for forms and paths with the learned potential PET-MAD-S 1.6, which only proposes structures (129 atoms): 1,186 s on 8 vCPUs (Intel Xeon).", "the choice of the next runs, with any further paths from the learned potential PET-OMat-S 1.0, 5 runs: 2 to 5 s each on 4 vCPUs (AMD EPYC).", "a r²SCAN single point in VASP, to screen a proposed structure, 54 runs (127 to 129 atoms): 797 to 1,898 s each on 16 vCPUs (AMD EPYC, Intel Xeon).", "a r²SCAN relaxation in VASP, with the guest's force constants, 4 runs (128 to 129 atoms): 2,840 to 4,564 s each on 32 vCPUs (AMD EPYC, Intel Xeon).", "a r²SCAN search for a saddle in VASP, with the guest's force constants and a descent to its ends, 4 runs (129 atoms): 1,482 to 7,579 s each on 32 vCPUs (AMD EPYC, Intel Xeon).", "PBEsol single points in VASP, with and without spin, 5 runs (128 to 129 atoms): 1,783 to 2,916 s each on 16 vCPUs (AMD EPYC, Intel Xeon).", "a search for single sites' forms with the learned potential PET-MAD-S 1.6, which only proposes structures, 3 runs (127 atoms): 239 to 484 s each on 4 vCPUs (AMD EPYC).", "a search for single sites' forms with the learned potential PET-OMat-S 1.0, which only proposes structures, 6 runs (127 atoms): 14 to 316 s each on 4 vCPUs (AMD EPYC, Intel Xeon).", "a r²SCAN relaxation in VASP, 3 runs (127 atoms): 2,004 to 2,276 s each on 32 vCPUs (AMD EPYC).", "a search for the guest's forms at a vacancy with the learned potential PET-OMat-S 1.0, which only proposes structures, 6 runs (128 atoms): 102 to 325 s each on 8 vCPUs (AMD EPYC, Intel Xeon).", "a search for the guest's forms at a vacancy with the learned potential PET-MAD-S 1.6, which only proposes structures, 3 runs (128 atoms): 159 to 235 s each on 8 vCPUs (AMD EPYC, Intel Xeon)."]}